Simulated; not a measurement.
{"property": "nucleation of a metal on a surface: a small cluster, flat against heaped", "metal": "Re", "atoms": 5, "substrate": "bare WC(0001), ending in W", "series": ["Re clusters on bare WC(0001), ending in W, by the number of atoms", "Clusters of 5 atoms on bare WC(0001), ending in W, by the metal", "Clusters of 5 Re atoms, by the substrate"], "slab": "The slab was cut from the bulk crystal, with 7 atomic layers, and W outermost on both sides. The lowest 3 are held at the bulk's places. Its cell has 84 atoms.", "method": "Plane-wave PAW DFT, with a dipole correction, a 3×3 k-mesh and 0.15 eV of Gaussian smearing, from which the energies are extrapolated to none. r²SCAN+rVV10 (cutoff 450 eV) chose the structures. RPBE (420 eV) and PBEsol (420 eV) relaxed those again wherever they give a value, with no wider search. All are on r²SCAN+rVV10's lattice. In the DFT code each final energy had a search for lower electronic states with collinear spins, which doesn't try every magnetic order. There is no spin–orbit, zero-point or thermal term, and no vibrations were calculated. The free atom is in each method's lowest state, which needn't be the real atom's.", "search": "The learned potentials PET-MAD-S v1.6.0 and PET-OMat-S v1.0.0 (with D3) and a third one relaxed 470 random, grown and altered starts, and any that split or came within 4.3 Å of its periodic image was dropped. r²SCAN+rVV10 at 450 eV on a 2×2 k-mesh shifted off Γ began to relax 24 of their low structures, and went on with 4, of which 3 had the full settings. A potential also chose some of the relaxations' steps, but every structure here ends on DFT's own forces (at most 0.06 eV/Å, or 0.08 in the other relaxed methods).", "definitions": "A cluster is heaped if an atom sits on top of others, or stands over 1.2 Å above one and clearly further from the slab, so an upright one counts. Any other is called flat, and can be tilted, puckered or even three-dimensional. Either may be a saddle. One under which a bond of the slab has parted counts apart, as reacted. Reactions, alloying and defects weren't searched for. But for their difference, the energies are of the lower of flat and heaped, and a positive binding is a gain.", "known_errors": "This method missed our own marks against measurements. In r²SCAN+rVV10, dimers' binding on metals had a median error of 47% (0.09 eV; always guessing the measured median gives 34%), too strong in 6 of 14, with the right sign in 10 of 11 changes over 0.1 eV. Lone atoms' binding, nearly all on metals, had a median error of 26% (0.53 eV; always guessing the measured median gives 15%), too strong in 21 of 26, with the right sign in 48 of 62 changes over 0.1 eV. Whether the flat cluster of six is the lower gave the observed wetting in 50 of 59 pairs, and wrongly said 'wets' in 9 and 'does not wet' in 0, while guessing that metals alone are wetted gets 50. No nitride, silica or passivated face was among these. A search of twice the effort from another seed, on 25 random pairs of this sort, ended over 0.1 eV lower for 8 of 129 structures and as much higher for 1 (by at most 1.2 eV, or 11% of that one's binding against free atoms). It found 6 forms that the first hadn't, and missed 3. With a denser mesh (and a metal one layer thicker) or a wider sheet, the binding per atom of 12 clusters of four against free atoms moved by at most 0.09 eV (2%). Heaped less flat moved by at most 0.11 eV (10% of its mean size), but for one case whose new search missed the lowest heap, by 2.0 eV.", "energies_eV": {"heaped less flat, for the whole cluster (positive if flat is lower)": {"r²SCAN+rVV10": 1.13, "RPBE": 0.98, "PBEsol": 1.21}, "binding per atom, against lone adatoms": {"r²SCAN+rVV10": 0.45, "RPBE": 0.34, "PBEsol": 0.49}, "binding of the last atom, against a lone adatom": {"r²SCAN+rVV10": 0.67, "RPBE": 0.54, "PBEsol": 0.81}, "energy per atom over the bulk metal": {"r²SCAN+rVV10": 1.24, "RPBE": 1.09, "PBEsol": 1.22}, "binding per atom, against free atoms": {"r²SCAN+rVV10": 6.72, "RPBE": 5.95, "PBEsol": 7.56}, "binding against two clusters, of 3 and 2 atoms": {"r²SCAN+rVV10": 1.68, "RPBE": 1.53, "PBEsol": 1.82}}, "agreement_on_the_sign": {"heaped less flat, for the whole cluster (positive if flat is lower)": "all 3 methods agree", "binding per atom, against lone adatoms": "all 3 methods agree"}, "structures_in_r²SCAN+rVV10": {"surface_cell_ang": [[10.07, 0.0], [-5.04, 8.72]], "flat": {"shape": "planar", "raised_atoms": 0, "distances_between_neighbours_ang": [2.53, 2.53, 2.59, 2.59, 2.7, 2.7, 2.79], "each_atom's_nearest_in_the_slab_ang": ["W 2.49, W 2.54, W 2.78", "W 2.53, W 2.64, W 2.65", "W 2.58, W 2.60, W 2.73", "W 2.57, W 2.60, W 2.73", "W 2.49, W 2.54, W 2.78"], "heights_over_the_clean_slab's_highest_atom_but_H_ang": [2.02, 2.01, 2.04, 2.04, 2.02], "largest_move_of_a_slab_atom_but_H_ang": 0.06, "bader_charge_e": -1.76, "atoms'_Hirshfeld_moments_muB": [0.0, 0.0, 0.0, 0.0, 0.0], "moment_of_the_cell_muB": 0.0, "work_function_eV": 4.13, "binding_within_the_cluster_lifted_off_and_frozen_eV": 12.59, "binding_of_that_frozen_cluster_to_the_slab_eV": 21.01, "distance_to_its_periodic_image_ang": 5.4, "atoms_from_its_middle_ang": ["Re -2.77 -0.60 -0.01", "Re -0.44 0.76 -0.01", "Re -0.56 -1.83 0.01", "Re 1.86 -0.43 0.01", "Re 1.91 2.10 -0.01"], "nearest_slab_atoms_ang": ["W 2.84 0.90 -1.99", "W -2.20 -2.01 -1.99", "W 0.32 -0.55 -2.04", "W -2.21 0.92 -1.97", "W 0.31 2.38 -1.97", "W 2.87 -2.00 -1.98", "W 0.30 -3.48 -1.98", "W -4.72 -0.55 -1.99", "W 2.84 3.82 -1.99", "C -3.06 -0.54 -3.39", "C 2.00 2.37 -3.39"]}, "heaped": {"shape": "three-dimensional", "raised_atoms": 1, "distances_between_neighbours_ang": [2.4, 2.4, 2.48, 2.5, 2.5, 2.53, 2.55, 2.55], "each_atom's_nearest_in_the_slab_ang": ["W 2.52, W 2.66", "W 2.58, W 2.66, W 2.66", "W 2.52, W 2.66", "W 3.70", "W 2.62, W 2.62, W 2.85"], "heights_over_the_clean_slab's_highest_atom_but_H_ang": [2.13, 2.09, 2.13, 3.79, 2.1], "largest_move_of_a_slab_atom_but_H_ang": 0.13, "bader_charge_e": -1.13, "atoms'_Hirshfeld_moments_muB": [0.2, 0.0, 0.2, 0.0, 0.6], "moment_of_the_cell_muB": 1.2, "work_function_eV": 4.14, "binding_within_the_cluster_lifted_off_and_frozen_eV": 15.7, "binding_of_that_frozen_cluster_to_the_slab_eV": 16.76, "distance_to_its_periodic_image_ang": 6.4, "atoms_from_its_middle_ang": ["Re 0.03 1.72 -0.32", "Re 1.83 0.00 -0.36", "Re 0.03 -1.72 -0.32", "Re -0.04 0.00 1.35", "Re -1.85 0.00 -0.35"], "nearest_slab_atoms_ang": ["W 0.10 -2.98 -2.50", "W 0.09 2.98 -2.50", "W 0.19 0.00 -2.34", "W -2.38 1.53 -2.41", "W -2.38 -1.53 -2.41", "W 2.66 1.49 -2.39", "W 2.66 -1.49 -2.39"]}}, "lone_adatom": {"binding_against_the_free_atom_eV": {"r²SCAN+rVV10": 6.27, "RPBE": 5.61, "PBEsol": 7.07}, "in_r²SCAN+rVV10": {"each_atom's_nearest_in_the_slab_ang": ["W 2.47, W 2.47, W 2.47"], "heights_over_the_clean_slab's_highest_atom_but_H_ang": [1.85], "largest_move_of_a_slab_atom_but_H_ang": 0.05, "bader_charge_e": -0.56, "atoms'_Hirshfeld_moments_muB": [0.0], "moment_of_the_cell_muB": 0.0, "work_function_eV": 4.41}}, "free_atom's_unpaired_electrons": {"r²SCAN+rVV10": 5.0, "RPBE": 5.0, "PBEsol": 5.0}, "bulk_metal_cohesive_energy_eV": {"r²SCAN+rVV10": 7.96, "RPBE": 7.04, "PBEsol": 8.79}, "clean_slab_in_r²SCAN+rVV10": {"work_function_eV": 5.18}, "other_runs": "Those of the lone adatom, the clean slab and the other references are in this pair's record of two atoms, and each smaller cluster's in its own.", "run_times": ["relaxations with a learned potential, and not DFT, 5 runs (89 atoms): 1 to 17 s each on one shared H100.", "search for a cluster's structures on the learned potential PET-MAD-S v1.6.0 (89 atoms): 725 s on 8 vCPUs (AMD EPYC).", "search for a cluster's structures on the learned potential PET-OMat-S v1.0.0 (89 atoms): 475 s on 8 vCPUs (AMD EPYC).", "r²SCAN+rVV10 points of a first look at a cluster, in the DFT code, 13 runs (89 atoms): 13 to 17 s each on one H100.", "r²SCAN+rVV10 points of a first look at a cluster (first steps chosen on PET-MAD-S v1.6.0, corrected to them), in the DFT code, 6 runs (89 atoms): 21 to 36 s each on one H100.", "r²SCAN+rVV10 points of a first look at a cluster (first steps chosen on PET-OMat-S v1.0.0, corrected to them), in the DFT code, 5 runs (89 atoms): 20 to 21 s each on one H100.", "r²SCAN+rVV10 points that relax a cluster (first steps chosen on PET-MAD-S v1.6.0, corrected to them), in the DFT code, 2 runs (89 atoms): 21 to 60 s each on one H100.", "r²SCAN+rVV10 points that relax a cluster, with the search for lower states (first steps chosen on PET-MAD-S v1.6.0, corrected to them), in the DFT code, 3 runs (89 atoms): 40 to 59 s each on one H100.", "RPBE points that relax a cluster, with the search for lower states (first steps chosen on PET-MAD-S v1.6.0, corrected to them), in the DFT code, 2 runs (89 atoms): 31 to 39 s each on one H100.", "PBEsol points that relax a cluster, with the search for lower states (first steps chosen on PET-MAD-S v1.6.0, corrected to them), in the DFT code, 2 runs (89 atoms): 27 to 50 s each on one H100.", "r²SCAN+rVV10 single points of a cluster lifted off its slab, with the search for lower states, in the DFT code, 2 runs (5 atoms): 26 to 30 s each on one H100."]}